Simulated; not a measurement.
{"formula": "Ir2Al5", "space_group": "P6_3/mmc", "property": "orbital make-up of the electronic states", "method": {"name": "r²SCAN, with Löwdin's projections of the states", "program": "our DFT code", "known_error": "In our tests on 61 crystals, our DFT code and VASP agreed within 0.05 eV on a centre and 1 point on a share nine times in ten, but another choice of orbitals often changes a share by 10 to 60% of itself, and typically moves a centre by 0.1 eV, or by 0.3 for an early metal's d and 0.7 for a metal's p."}, "notes": ["Our DFT code projects the states on free atoms' orbitals, made orthogonal by Löwdin's method, and our own script averages over energy, so counts and shares are approximate.", "A shell's centre is the mean energy of the middle 80% of its filled states, over all its element's atoms, and its marks are the means around their 10% and 90% points. Its count includes its share of the bonds, so a formally empty shell has one too.", "Energies are from the Fermi level, and states are counted down to −12 eV, or −17 for Al 3p. A shell may have gaps between its marks, so its centre is a mean and needn't be a level. Weight in a distant band can pull a mark far out, and the centre too.", "Densities of states are of both spins, and are converged to about 5%, except beside narrow peaks and in dips. Those at the Fermi level are averaged over about 0.1 eV, so beside a steep edge they take in its tail.", "The rest of the states lies in shells that aren't named, such as most elements' outer s, or in no orbital, as between the atoms. Most metals' empty p shells aren't projected on, so their neighbours' counts and shares take in part of that weight.", "These states are calculated without spin–orbit coupling, which would split Ir 5d."], "values": {"filled_shells": {"Ir 5d": {"electrons_per_atom": 8.2, "centre_eV": -3.83, "lower_mark_eV": -6.0, "upper_mark_eV": -1.9}, "Al 3p": {"electrons_per_atom": 2.1, "centre_eV": -4.62, "lower_mark_eV": -8.9, "upper_mark_eV": -1.0}}, "states_at_the_fermi_level_per_eV_per_atom": 0.083, "mean_states_per_eV_per_atom_in_ranges_from_the_fermi_level": {"−1.5 to 0 eV": 0.29, "−0.3 to 0 eV": 0.095, "0 to 0.3 eV": 0.093, "0 to 1.5 eV": 0.23}, "shares_at_the_fermi_level_percent": {"Al 3p": 54, "Ir 5d": 32, "the rest": 15}, "states_at_the_fermi_level_per_eV_per_atom_of_its_element": {"Ir 5d": 0.093, "Al 3p": 0.063}}, "structure": {"cell": {"a": 7.978, "c": 7.836}, "sites": [["Ir", "2c", "1/3", "2/3", 0.25], ["Ir", "6h", 0.8683, 0.7366, 0.25], ["Al", "2a", 0, 0, 0], ["Al", "6h", 0.5252, 0.0504, 0.25], ["Al", "12k", 0.1891, 0.3782, 0.0636]], "relaxed_in": "r²SCAN", "starting_structure": "a guess, made by putting other elements into another crystal's structure, and relaxing or resizing it with learned potentials"}, "ground_state": {"method": "r²SCAN", "program": "our DFT code", "energy_above_hull_meV_per_atom": 0, "magnetic_order": "none"}, "notes_on_the_results": {"notes": ["Within 1.5 eV of the Fermi level the density of states, per eV and atom and averaged over about 0.1 eV, is highest (0.63) at −0.65 eV. It stays above half of that from −0.88 to −0.48 eV. Within 1.5 eV of the Fermi level it is lowest (0.082) at +0.05 eV."]}, "run_times": {"this_property": ["Our DFT code, r²SCAN single point with density of states (28 atoms, 5×5×5 k-mesh, 900-point k-mesh for the density of states): 15 s on 16 vCPUs (AMD EPYC)."]}}